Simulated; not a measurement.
{"formula": "Fr2PbBi2", "space_group": "C2/m", "property": "plasma frequency and Fermi velocity", "method": {"name": "r²SCAN+rVV10", "program": "The DFT code and BoltzTraP2 26.3.1", "known_error": "In our tests on 28 metals, its plasma frequencies missed the measured ones by 13% in the median and were mostly too high, most of all in the magnets Fe and FeSn, at 1.7 and 2.6 times the measured."}, "notes": ["BoltzTraP2 interpolated the bands from 2620 irreducible k-points. The sums over the Fermi surface are at 300 K, without spin–orbit coupling. The plasma frequency is Drude's, unscreened. All electrons are taken to have one mean free path λ, which isn't calculated. Correlations that make electrons heavier are left out.", "The remaining notes are on the crystal's structure and ground state.", "Nearly all the compounds of Fr from which the hull is built are copies of like elements' compounds, so a missing competing phase is likelier than usual."], "caution": "Some of these results are doubtful; see the notes after them.", "structure": {"cell": {"a": 13.42, "b": 6.15, "c": 12.878, "beta": 122.23}, "sites": [["Fr", "4i", 0.0231, 0, 0.1947], ["Fr", "4i", 0.1833, 0, 0.6028], ["Pb", "4i", 0.2775, 0, 0.1341], ["Bi", "4i", 0.3651, 0, 0.9526], ["Bi", "4i", 0.4858, 0, 0.6106]], "relaxed_in": "r²SCAN+rVV10", "starting_structure": "a guess, made by putting other elements into another crystal's structure, with its cell estimated from like compounds, by learned potentials and a fit to DFT's volumes"}, "values": {"plasma_frequency_eV": 0.31, "rms_fermi_velocity_1e5_m_per_s": 2.06, "resistivity_times_mean_free_path_1e-16_ohm_m2": null, "lowest_plasma_frequency_eV": 0.23, "highest_plasma_frequency_eV": 0.38, "resistivity_times_mean_free_path_along_best_axis_1e-16_ohm_m2": 774, "resistivity_times_mean_free_path_along_worst_axis_1e-16_ohm_m2": null}, "ground_state": {"method": "r²SCAN+rVV10", "program": "dft", "energy_above_hull_meV_per_atom": 35, "magnetic_order": "none"}, "notes_on_the_results": {"notes": ["The plasma frequency is 0.38 eV along b, 0.28 along [101] and 0.23 at 3° from [10−1], with a root mean square of 0.31. On their own k-mesh, these sums have 0.038 states per eV and atom at the Fermi level.", "The resistivity times λ is 774 × 10⁻¹⁶ Ω m² along b, 1300 at 4° from [101] and 1900 at 2° from [10−1], with a harmonic mean of 1200. A product of over 999 isn't given as a value, since it is only rough, and the k-mesh's noise can make it far too low.", "In this method it has few carriers, whose number rests on a slight overlap of the bands, so these figures are only rough.", "The remaining notes are on the crystal's structure and ground state.", "The ground state's bands, in r²SCAN+rVV10, touch or overlap only slightly, and that functional can close a real gap.", "Spin–orbit coupling takes the ground state's density of states at the Fermi level from 0.06 to 0.11 per eV per atom."]}, "run_times": {"this_property": ["r²SCAN+rVV10 single point with band energies, 9 runs (10 atoms, 120 k-points): from 47 s (bands at 57 k-points) to 11 min (bands at 2,620 k-points) on 16 vCPUs (Intel Xeon), summing to 30 min.", "BoltzTraP2, band interpolation and Boltzmann transport, 5 runs (10 atoms, 4 bands): from 2 s (57 irreducible k-points) to 37 s (2,620 irreducible k-points) on 4 vCPUs, summing to 50 s.", "Together these used 8.1 vCPU-hours."]}}